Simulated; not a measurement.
{"formula": "Rb2AgTaTe4", "space_group": "Fddd", "property": "orbital make-up of the electronic states", "method": {"name": "r²SCAN+rVV10, with Löwdin's projections of the states", "program": "our DFT code", "known_error": "In our tests on 61 crystals, our DFT code and VASP agreed within 0.05 eV on a centre and 1 point on a share nine times in ten, but another choice of orbitals often changes a share by 10 to 60% of itself, and typically moves a centre by 0.1 eV, or by 0.3 for an early metal's d and 0.7 for a metal's p."}, "notes": ["Our DFT code projects the states on free atoms' orbitals, made orthogonal by Löwdin's method, and our own script averages over energy, so counts and shares are approximate.", "A shell's centre is the mean energy of the middle 80% of its filled states, over all its element's atoms, and its marks are the means around their 10% and 90% points. Its count includes its share of the bonds, so a formally empty shell has one too.", "Energies are from the valence-band top, and states are counted down to −12 eV, or −17 for Rb 4p, Ta 5d, Te 5s and Te 5p. A shell may have gaps between its marks, so its centre is a mean and needn't be a level. Weight in a distant band can pull a mark far out, and the centre too.", "The shares of the highest filled and the lowest empty state are means over any states that are degenerate with them. Those within 0.3 eV can differ, since a flatter band nearby can outweigh that state.", "The rest of the states lies in shells that aren't named, such as most elements' outer s, or in no orbital, as between the atoms. Most metals' empty p shells aren't projected on, so their neighbours' counts and shares take in part of that weight.", "These states are calculated without spin–orbit coupling, which would split Rb 4p, Ta 5d and Te 5p.", "The remaining notes are on the crystal's structure and ground state.", "r²SCAN+rVV10 puts Cu's and Ag's filled d levels too high, so such a compound's gap is typically 0.6 to 1.1 eV too narrow, and can close."], "values": {"filled_shells": {"Rb 4p": {"electrons_per_atom": 6.0, "centre_eV": -11.16, "lower_mark_eV": -11.4, "upper_mark_eV": -10.8}, "Ag 4d": {"electrons_per_atom": 9.8, "centre_eV": -4.05, "lower_mark_eV": -4.5, "upper_mark_eV": -2.3}, "Ta 5d": {"electrons_per_atom": 3.9, "centre_eV": -2.16, "lower_mark_eV": null, "upper_mark_eV": -1.3}, "Te 5s": {"electrons_per_atom": 1.8, "centre_eV": -10.44, "lower_mark_eV": -11.2, "upper_mark_eV": -8.2}, "Te 5p": {"electrons_per_atom": 4.6, "centre_eV": -1.86, "lower_mark_eV": -3.7, "upper_mark_eV": -0.4}}, "shares_within_0.3_eV_of_the_valence_band_top_percent": {"Te 5p": 90, "Ag 4d": 5, "Ta 5d": 2, "the rest": 2}, "shares_within_0.3_eV_of_the_conduction_band_bottom_percent": {"Ta 5d": 59, "Te 5p": 26, "Ag 4d": 1, "Te 5s": 1, "the rest": 12}, "shares_of_the_highest_filled_state_percent": {"Te 5p": 88, "Ag 4d": 8, "Ta 5d": 2, "Te 5s": 1, "the rest": 2}, "shares_of_the_lowest_empty_state_percent": {"Ta 5d": 68, "Te 5p": 21, "Te 5s": 1, "the rest": 10}}, "structure": {"origin_choice": 2, "cell": {"a": 6.375, "b": 14.558, "c": 25.852}, "sites": [["Rb", "16g", 0.125, 0.125, 0.4425], ["Ag", "8a", 0.125, 0.125, 0.125], ["Ta", "8b", 0.125, 0.125, 0.625], ["Te", "32h", 0.1031, 0.2691, 0.9349]], "relaxed_in": "r²SCAN+rVV10", "starting_structure": "a guess, made by putting other elements into a structure that a learned potential had relaxed, and scaling its cell"}, "ground_state": {"method": "r²SCAN+rVV10", "program": "our DFT code", "energy_above_hull_meV_per_atom": 0, "magnetic_order": "none"}, "notes_on_the_results": {"notes": ["Part of Ta 5d lies far down, among the s bands, which pull its lower mark down to −6.2 eV, so that isn't given as a value.", "The highest energy at which Rb 4p holds most of the states is −10.94 eV, with no empty range between that and the next filled states."]}, "run_times": {"this_property": ["Our DFT code, r²SCAN+rVV10 single point with density of states (16 atoms, 5×5×5 k-mesh, 10×10×10 k-mesh for the density of states): 1.9 min on 16 vCPUs (Intel Xeon)."]}}